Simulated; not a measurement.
{"material": "P2₁/m ZrTe₃(001) on Pa-3 FeS₂(100)", "family": "metals on semiconductors and insulators", "design": {"substrate": "FeS2", "film": "ZrTe3", "fit": 1}, "method": "One abrupt interface between two stoichiometric slabs in vacuum, at 0 K, with the film strained to the substrate. Indices are on the axes of each space group's standard setting. Each crystal was relaxed beforehand in r²SCAN+rVV10 in VASP. The learned potential PET-MAD ranked its faces and endings, and with D3 chose the arrangement, and but for magnetic metals and some other magnets set the film's thinning and inner displacements and each slab's far face, which DFT holds as they are. r²SCAN+rVV10 in our DFT code (PAW, 480 eV, dipole correction) relaxed up to 6 Å on each side of the interface, and the same atoms of each slab alone, for up to three pairs of endings. The values are those of the pair with the highest work of separation less the cost of its two cuts, which is the potential's less what the bare slabs gain in DFT. Band edges are those of the unstrained bulk crystals in HSE06, plus any spin–orbit shift from r²SCAN in VASP, lined up by the atoms' potentials in each slab's middle, and followed to the interface along any field there.", "check_against_measurements": {"summary": "The barriers were compared with published measurements on 249 pairs, whatever face was measured and with a pair's two barriers related by its measured gap, and were 0.45 eV off for electrons and 0.53 for holes (root mean square), with the largest misses on wide gaps. Their differences between two substrates under one metal beat predicting none, though for electrons only narrowly without the gaps of over 5 eV, but those between two metals on one substrate didn't: they were 0.44 eV off against 0.38, though 70% of those measured at 0.2 eV or more had the right sign. The works were compared with those of 62 pairs, mostly from liquid drops on ceramics or glass and then raised by 28% (the median by which the solid metals' calculated surface energies exceed their liquids' measured surface tensions), and were 0.76 J/m² too high on average, most of all on nitrides, SiC and diamond, and their differences were worse than predicting none (1.04 against 0.54 J/m²). The dipole is unchecked. Where two metals' barriers were calculated to differ by 0.65 eV or more, the measured difference was typically a third of that, so a ranking of metals is the calculation's, and may not hold in real contacts. The 25 electron barriers that were calculated at 0.6 eV or less, with 1.5 eV or more for holes, were 0.5 eV too low on average. About a fifth of the library was added after this comparison: most of its magnets, ordered alloys and semimetals, every crystal of over 24 atoms, and those with Pr, Nd or a noble gas. Eleven electron barriers with those metals, seven of them Cr's, were then 0.77 eV off, or 0.43 without Cr on BN, which was 2.2 eV too low. Three more were stopped unfinished.", "properties": {"electron barrier": {"bar": "missed, with an error in a change of substrate of 0.63 eV, against a bar of 0.40 and 1.31 for predicting no change", "least_change_taken_as_resolved": "0.65 eV"}, "hole barrier": {"bar": "missed, with an error in a change of substrate of 0.80 eV, against a bar of 0.40 and 1.71 for predicting no change", "least_change_taken_as_resolved": "0.8 eV"}}, "failed": {"a barrier's change between two metals on one substrate": "an error of 0.44 eV, against a bar of 0.40 and 0.38 for predicting no change", "work of separation": "an error in a change of 1.04 J/m², against a bar of 0.45 and 0.54 for predicting no change"}}, "known_limit": "Against measurements of liquid metals on crystals with a gap, this method's works of separation did worse than predicting no change. They are those of ideal, clean faces, and can be many times the measured ones, above all on diamond, SiC and nitrides.", "warnings": ["Nothing tests how far the two crystals would react in time, or whether this interface could be grown. Other faces, endings or oxygen contents can give very different values."], "substrate": {"formula": "FeS2", "space_group": "Pa-3", "lattice_lengths_A": [5.389, 5.389, 5.389], "face": "(100)", "cells_in_the_ending": 1, "outer_planes_before_relaxing": "S₂, Fe₂ at 0.6 Å, S₂ at 1.2 Å, S₂ at 2.7 Å", "on_the_relaxed_bare_face": "each element's outermost atom lies at a depth of 0.0 Å for S and 0.7 Å for Fe", "hse06_gap_eV": 2.24, "r2scan_rvv10_gap_without_spin_orbit_coupling_eV": 0.92, "spin_orbit_coupling_included": false, "bare_ionisation_energy_eV": 6.45, "bare_electron_affinity_eV": 4.21}, "film": {"formula": "ZrTe3", "space_group": "P2_1/m", "lattice_lengths_A": [5.916, 3.972, 10.22], "face": "(001)", "cells_in_the_ending": 1, "outer_planes_before_relaxing": "Te₂, Zr at 1.7 Å, Te at 2.9 Å", "on_the_relaxed_bare_face": "each element's outermost atom lies at a depth of 0.0 Å for Te and 1.8 Å for Zr", "note": "The lattice lengths are the unstrained crystal's, and the bare levels the strained film's.", "bare_work_function_eV": 4.96}, "fit": "4 cells of ZrTe₃(001) on 3 of FeS₂(100), with [010] along [011], in 87.1 Å² and 226 atoms; the film is strained by −3.4% and −4.0% in the plane and +2.8% along its normal", "values": {"electron_barrier_eV": 0.92, "hole_barrier_eV": 1.31, "work_of_separation_J_per_m2": 0.49, "shortest_distance_across_A": 3.18, "interface_dipole_eV": -0.17}, "standard_errors": {}, "definitions": {"electron_barrier_eV": "The substrate's conduction edge less the Fermi level.", "hole_barrier_eV": "The Fermi level less the substrate's valence edge.", "work_of_separation_J_per_m2": "The energy to part the interface into two relaxed slabs, with the film still strained.", "shortest_distance_across_A": "The shortest distance between an atom of the substrate and one of the film.", "interface_dipole_eV": "How far joining raises the film's levels against the substrate's, from where a common vacuum level puts them."}, "search": ["the learned potential PET-MAD, with D3's dispersion, relaxed 32 placings, and has a work of separation of 0.49 J/m² for this one", "FeS₂ ends, before relaxing and in one cell of its face, in S₂, Fe₂ at 0.6 Å, S₂ at 1.2 Å, S₂ at 2.7 Å", "ZrTe₃ ends, before relaxing and in one cell of its face, in Te₂, Zr at 1.7 Å, Te at 2.9 Å"], "other_endings": [], "bonding": "shortest distance across 3.18 Å (Te–Fe, the film's atom first); contacts within 1.17 times their covalent radii and 0.7 Å of both atoms' shortest: none", "structure": {"cell_A": [[5.389, 5.389, 0.0], [-10.778, 5.389, 0.0], [0.0, 0.0, 56.0]], "symbols": "S S Fe Fe S S S S Fe Fe S S S S Fe Fe S S S S Fe Fe S S S S Fe Fe S S S S Fe Fe S S S S Fe Fe S S S S Fe Fe S S S S Fe Fe S S S S Fe Fe S S S S Fe Fe S S S S Fe Fe S S S S Fe Fe S S S S Fe Fe S S S S Fe Fe S S S S Fe Fe S S S S Fe Fe S S S S Fe Fe S S S S Fe Fe S S S S Fe Fe S S S S Fe Fe S S S S Fe Fe S S S S Fe Fe S S S S Fe Fe S S S S Fe Fe S S S S Fe Fe S S S S Fe Fe S S Te Te Zr Te Te Zr Te Te Te Te Zr Te Te Zr Te Te Te Te Zr Te Te Zr Te Te Te Te Zr Te Te Zr Te Te Te Te Zr Te Te Zr Te Te Te Te Zr Te Te Zr Te Te Te Te Zr Te Te Zr Te Te Te Te Zr Te Te Zr Te Te", "substrate_atoms": 162, "positions_from_the_learned_potential_A": [[-7.44, 4.75, 6.55], [-0.65, 7.45, 6.55], [-5.44, 5.45, 7.27], [-2.64, 8.15, 7.27], [-3.33, 6.05, 7.69], [-4.76, 8.75, 7.68], [-2.07, 8.71, 9.22], [-0.62, 6.02, 9.22], [-5.39, 8.08, 9.83], [-2.68, 5.38, 9.83], [-3.32, 7.45, 10.45], [-4.76, 10.15, 10.45], [-7.46, 4.77, 11.89], [-0.62, 7.46, 11.89], [-5.39, 5.39, 12.51], [-2.69, 8.08, 12.51], [-3.31, 6.01, 13.13], [-4.77, 8.7, 13.13], [-2.08, 8.7, 14.58], [-0.62, 6.01, 14.58], [-5.39, 8.08, 15.2], [-2.69, 5.39, 15.2], [-3.31, 7.46, 15.82], [-4.77, 10.16, 15.82], [-7.46, 4.77, 17.28], [-0.62, 7.46, 17.28], [-5.39, 5.39, 17.9], [-2.69, 8.08, 17.9], [-3.31, 6.01, 18.52], [-4.77, 8.7, 18.52], [-2.08, 8.7, 19.97], [-0.62, 6.01, 19.97], [-5.39, 8.08, 20.59], [-2.69, 5.39, 20.59], [-3.31, 7.46, 21.21], [-4.77, 10.16, 21.21], [-7.46, 4.77, 22.67], [-0.62, 7.46, 22.67], [-5.39, 5.39, 23.29], [-2.69, 8.08, 23.29], [-3.31, 6.01, 23.91], [-4.77, 8.7, 23.91], [-2.07, 8.71, 25.35], [-0.63, 6.02, 25.35], [-5.39, 8.09, 25.96], [-2.7, 5.39, 25.97], [-3.32, 7.46, 26.58], [-4.77, 10.15, 26.59], [-7.44, 4.71, 28.1], [-0.63, 7.41, 28.11], [-5.34, 5.31, 28.55], [-2.75, 8.0, 28.53], [-3.34, 6.02, 29.24], [-4.75, 8.69, 29.24], [3.34, 4.75, 6.55], [-6.04, 7.45, 6.55], [-0.05, 0.07, 7.27], [2.74, 2.76, 7.27], [-8.71, 6.05, 7.69], [0.63, 3.36, 7.68], [3.32, 3.32, 9.22], [-6.01, 6.02, 9.22], [-0.01, 2.69, 9.83], [-8.07, 5.38, 9.83], [-8.71, 7.45, 10.45], [0.63, 4.76, 10.45], [3.31, 4.77, 11.89], [-6.01, 7.46, 11.89], [0.0, 0.0, 12.51], [2.69, 2.69, 12.51], [-8.7, 6.01, 13.13], [0.62, 3.31, 13.13], [3.31, 3.31, 14.58], [-6.01, 6.01, 14.58], [-0.0, 2.69, 15.2], [-8.08, 5.39, 15.2], [-8.7, 7.46, 15.82], [0.62, 4.77, 15.82], [3.31, 4.77, 17.28], [-6.01, 7.46, 17.28], [0.0, 0.0, 17.9], [2.69, 2.69, 17.9], [-8.7, 6.01, 18.52], [0.62, 3.31, 18.52], [3.31, 3.31, 19.97], [-6.01, 6.01, 19.97], [-0.0, 2.69, 20.59], [-8.08, 5.39, 20.59], [-8.7, 7.46, 21.21], [0.62, 4.77, 21.21], [3.31, 4.77, 22.67], [-6.01, 7.46, 22.67], [0.0, 0.0, 23.29], [2.69, 2.69, 23.29], [-8.7, 6.01, 23.91], [0.62, 3.31, 23.91], [3.32, 3.32, 25.35], [-6.01, 6.02, 25.35], [-0.0, 2.7, 25.97], [-8.08, 5.39, 25.96], [-8.7, 7.46, 26.59], [0.61, 4.76, 26.58], [3.32, 4.72, 28.11], [-6.02, 7.41, 28.1], [-5.33, 10.69, 28.57], [-8.13, 8.0, 28.57], [-8.71, 5.99, 29.23], [0.62, 3.31, 29.25], [-2.05, 4.75, 6.55], [-0.65, 2.06, 6.55], [-0.05, 5.45, 7.27], [-2.64, 2.76, 7.27], [2.06, 6.05, 7.69], [-4.76, 3.36, 7.68], [-2.07, 3.32, 9.22], [-0.62, 0.63, 9.22], [-0.01, 8.08, 9.83], [2.7, 5.38, 9.83], [-3.32, 2.06, 10.45], [-4.76, 4.76, 10.45], [-2.08, 4.77, 11.89], [-0.62, 2.08, 11.89], [-0.0, 5.39, 12.51], [-2.69, 2.69, 12.51], [2.08, 6.01, 13.13], [-4.77, 3.31, 13.13], [-2.08, 3.31, 14.58], [-0.62, 0.62, 14.58], [-5.39, 2.69, 15.2], [2.69, 5.39, 15.2], [-3.31, 2.08, 15.82], [-4.77, 4.77, 15.82], [-2.08, 4.77, 17.28], [-0.62, 2.08, 17.28], [-0.0, 5.39, 17.9], [-2.69, 2.69, 17.9], [2.08, 6.01, 18.52], [-4.77, 3.31, 18.52], [-2.08, 3.31, 19.97], [-0.62, 0.62, 19.97], [-5.39, 2.69, 20.59], [2.69, 5.39, 20.59], [-3.31, 2.08, 21.21], [-4.77, 4.77, 21.21], [-2.08, 4.77, 22.67], [-0.62, 2.08, 22.67], [-0.0, 5.39, 23.29], [-2.69, 2.69, 23.29], [2.08, 6.01, 23.91], [-4.77, 3.31, 23.91], [-2.07, 3.32, 25.36], [-0.63, 0.63, 25.35], [-5.39, 2.7, 25.97], [2.69, 5.39, 25.96], [-3.32, 2.07, 26.6], [-4.77, 4.76, 26.59], [-2.07, 4.72, 28.13], [-0.64, 2.02, 28.12], [0.04, 5.31, 28.54], [-2.75, 2.61, 28.57], [2.04, 6.0, 29.23], [-4.77, 3.31, 29.26], [1.27, 7.35, 49.45], [3.26, 5.35, 49.43], [0.91, 5.01, 47.72], [2.93, 2.98, 46.52], [2.26, 6.36, 45.46], [4.27, 4.33, 44.27], [1.92, 3.99, 42.55], [-0.14, 6.06, 42.49], [2.22, 6.39, 39.1], [4.2, 4.41, 39.05], [1.85, 4.07, 37.33], [-0.17, 6.09, 36.17], [3.21, 5.41, 35.06], [1.18, 7.43, 33.92], [2.91, 3.06, 32.05], [0.82, 5.07, 32.3], [-5.47, 8.7, 49.45], [-3.48, 6.7, 49.43], [-5.83, 6.36, 47.72], [-3.81, 4.33, 46.52], [-4.48, 7.71, 45.46], [-2.46, 5.68, 44.27], [-4.81, 5.33, 42.55], [-6.88, 7.41, 42.49], [-4.52, 7.74, 39.1], [-2.54, 5.76, 39.05], [-4.89, 5.42, 37.33], [-6.91, 7.43, 36.1], [-3.55, 6.78, 35.08], [-5.56, 8.78, 33.83], [-3.89, 4.43, 32.37], [-5.93, 6.43, 32.04], [-1.43, 4.66, 49.45], [0.56, 2.66, 49.43], [-1.79, 2.32, 47.72], [0.23, 0.29, 46.52], [-0.44, 3.66, 45.46], [1.58, 1.64, 44.27], [-0.77, 1.29, 42.55], [-2.84, 3.37, 42.49], [-0.48, 3.7, 39.1], [1.5, 1.72, 39.05], [-0.84, 1.38, 37.33], [-2.86, 3.38, 36.17], [0.5, 2.71, 35.06], [-1.52, 4.75, 33.94], [0.14, 0.36, 32.11], [-1.92, 2.46, 32.05], [-8.16, 6.0, 49.45], [-6.17, 4.01, 49.43], [-3.13, 9.06, 47.72], [-1.11, 7.02, 46.52], [-7.17, 5.01, 45.46], [-5.16, 2.98, 44.27], [-2.12, 8.03, 42.55], [-4.19, 10.1, 42.49], [-7.21, 5.05, 39.1], [-5.23, 3.07, 39.05], [-2.19, 8.11, 37.33], [-4.21, 10.13, 36.1], [-6.25, 4.08, 35.08], [-8.26, 6.11, 33.82], [-1.14, 7.06, 32.13], [-3.2, 9.14, 32.17]], "relaxed_positions_A": [[-7.44, 4.75, 6.55], [-0.65, 7.45, 6.55], [-5.44, 5.45, 7.27], [-2.64, 8.15, 7.27], [-3.33, 6.05, 7.69], [-4.76, 8.75, 7.68], [-2.07, 8.71, 9.22], [-0.62, 6.02, 9.22], [-5.39, 8.08, 9.83], [-2.68, 5.38, 9.83], [-3.32, 7.45, 10.45], [-4.76, 10.15, 10.45], [-7.46, 4.77, 11.89], [-0.62, 7.46, 11.89], [-5.39, 5.39, 12.51], [-2.69, 8.08, 12.51], [-3.31, 6.01, 13.13], [-4.77, 8.7, 13.13], [-2.08, 8.7, 14.58], [-0.62, 6.01, 14.58], [-5.39, 8.08, 15.2], [-2.69, 5.39, 15.2], [-3.31, 7.46, 15.82], [-4.77, 10.16, 15.82], [-7.46, 4.77, 17.28], [-0.62, 7.46, 17.28], [-5.39, 5.39, 17.9], [-2.69, 8.08, 17.9], [-3.31, 6.01, 18.52], [-4.77, 8.7, 18.52], [-2.08, 8.7, 19.97], [-0.62, 6.01, 19.97], [-5.39, 8.08, 20.59], [-2.69, 5.39, 20.59], [-3.31, 7.46, 21.21], [-4.77, 10.16, 21.21], [-7.46, 4.77, 22.67], [-0.62, 7.46, 22.67], [-5.39, 5.39, 23.29], [-2.69, 8.08, 23.29], [-3.31, 6.01, 23.91], [-4.77, 8.7, 23.91], [-2.07, 8.71, 25.35], [-0.62, 6.01, 25.36], [-5.39, 8.08, 25.97], [-2.69, 5.39, 25.98], [-3.32, 7.46, 26.58], [-4.77, 10.15, 26.6], [-7.45, 4.75, 28.08], [-0.63, 7.44, 28.1], [-5.35, 5.35, 28.58], [-2.74, 8.03, 28.56], [-3.35, 6.06, 29.24], [-4.74, 8.72, 29.22], [3.34, 4.75, 6.55], [-6.04, 7.45, 6.55], [-0.05, 0.07, 7.27], [2.74, 2.76, 7.27], [-8.71, 6.05, 7.69], [0.63, 3.36, 7.68], [3.32, 3.32, 9.22], [-6.01, 6.02, 9.22], [-0.01, 2.69, 9.83], [-8.07, 5.38, 9.83], [-8.71, 7.45, 10.45], [0.63, 4.76, 10.45], [3.31, 4.77, 11.89], [-6.01, 7.46, 11.89], [0.0, 0.0, 12.51], [2.69, 2.69, 12.51], [-8.7, 6.01, 13.13], [0.62, 3.31, 13.13], [3.31, 3.31, 14.58], [-6.01, 6.01, 14.58], [0.0, 2.69, 15.2], [-8.08, 5.39, 15.2], [-8.7, 7.46, 15.82], [0.62, 4.77, 15.82], [3.31, 4.77, 17.28], [-6.01, 7.46, 17.28], [0.0, 0.0, 17.9], [2.69, 2.69, 17.9], [-8.7, 6.01, 18.52], [0.62, 3.31, 18.52], [3.31, 3.31, 19.97], [-6.01, 6.01, 19.97], [0.0, 2.69, 20.59], [-8.08, 5.39, 20.59], [-8.7, 7.46, 21.21], [0.62, 4.77, 21.21], [3.31, 4.77, 22.67], [-6.01, 7.46, 22.67], [0.0, 0.0, 23.29], [2.69, 2.69, 23.29], [-8.7, 6.01, 23.91], [0.62, 3.31, 23.91], [3.32, 3.32, 25.36], [-6.01, 6.01, 25.35], [-0.0, 2.69, 25.98], [-8.08, 5.39, 25.97], [-8.71, 7.46, 26.6], [0.62, 4.76, 26.59], [3.33, 4.74, 28.11], [-6.02, 7.44, 28.09], [-5.34, 10.72, 28.61], [-8.12, 8.03, 28.61], [-8.7, 6.03, 29.23], [0.63, 3.34, 29.25], [-2.05, 4.75, 6.55], [-0.65, 2.06, 6.55], [-0.05, 5.45, 7.27], [-2.64, 2.76, 7.27], [2.06, 6.05, 7.69], [-4.76, 3.36, 7.68], [-2.07, 3.32, 9.22], [-0.62, 0.63, 9.22], [-0.01, 8.08, 9.83], [2.7, 5.38, 9.83], [-3.32, 2.06, 10.45], [-4.76, 4.76, 10.45], [-2.08, 4.77, 11.89], [-0.62, 2.08, 11.89], [0.0, 5.39, 12.51], [-2.69, 2.69, 12.51], [2.08, 6.01, 13.13], [-4.77, 3.31, 13.13], [-2.08, 3.31, 14.58], [-0.62, 0.62, 14.58], [-5.39, 2.69, 15.2], [2.69, 5.39, 15.2], [-3.31, 2.08, 15.82], [-4.77, 4.77, 15.82], [-2.08, 4.77, 17.28], [-0.62, 2.08, 17.28], [0.0, 5.39, 17.9], [-2.69, 2.69, 17.9], [2.08, 6.01, 18.52], [-4.77, 3.31, 18.52], [-2.08, 3.31, 19.97], [-0.62, 0.62, 19.97], [-5.39, 2.69, 20.59], [2.69, 5.39, 20.59], [-3.31, 2.08, 21.21], [-4.77, 4.77, 21.21], [-2.08, 4.77, 22.67], [-0.62, 2.08, 22.67], [0.0, 5.39, 23.29], [-2.69, 2.69, 23.29], [2.08, 6.01, 23.91], [-4.77, 3.31, 23.91], [-2.07, 3.32, 25.36], [-0.62, 0.62, 25.36], [-5.39, 2.7, 25.98], [2.7, 5.39, 25.98], [-3.32, 2.07, 26.61], [-4.76, 4.77, 26.59], [-2.07, 4.73, 28.13], [-0.63, 2.04, 28.12], [0.04, 5.33, 28.57], [-2.72, 2.63, 28.63], [2.04, 6.03, 29.23], [-4.75, 3.36, 29.26], [1.29, 7.39, 49.28], [3.28, 5.39, 49.26], [0.94, 5.05, 47.55], [2.96, 3.02, 46.34], [2.29, 6.39, 45.29], [4.3, 4.37, 44.09], [1.95, 4.02, 42.37], [-0.12, 6.1, 42.31], [2.25, 6.43, 38.92], [4.23, 4.45, 38.87], [1.88, 4.11, 37.15], [-0.14, 6.13, 36.02], [3.25, 5.44, 34.89], [1.22, 7.45, 33.8], [2.95, 3.05, 31.75], [0.89, 5.09, 32.22], [-5.44, 8.74, 49.28], [-3.45, 6.74, 49.26], [-5.8, 6.4, 47.55], [-3.78, 4.37, 46.34], [-4.45, 7.74, 45.29], [-2.44, 5.72, 44.09], [-4.79, 5.37, 42.37], [-6.85, 7.44, 42.31], [-4.49, 7.78, 38.92], [-2.51, 5.8, 38.87], [-4.86, 5.45, 37.15], [-6.88, 7.47, 35.93], [-3.51, 6.83, 34.91], [-5.54, 8.81, 33.67], [-3.86, 4.45, 32.28], [-5.88, 6.46, 31.85], [-1.4, 4.69, 49.28], [0.59, 2.69, 49.26], [-1.76, 2.35, 47.55], [0.26, 0.32, 46.34], [-0.41, 3.7, 45.29], [1.61, 1.67, 44.09], [-0.74, 1.33, 42.37], [-2.81, 3.4, 42.31], [-0.45, 3.74, 38.92], [1.53, 1.76, 38.87], [-0.82, 1.41, 37.15], [-2.83, 3.42, 36.02], [0.53, 2.73, 34.89], [-1.47, 4.77, 33.81], [0.14, 0.36, 31.87], [-1.89, 2.54, 31.8], [-8.14, 6.04, 49.28], [-6.15, 4.04, 49.26], [-3.11, 9.09, 47.55], [-1.09, 7.06, 46.34], [-7.15, 5.05, 45.29], [-5.13, 3.02, 44.09], [-2.09, 8.06, 42.37], [-4.16, 10.14, 42.31], [-7.18, 5.08, 38.92], [-5.2, 3.1, 38.87], [-2.16, 8.15, 37.15], [-4.19, 10.18, 35.93], [-6.23, 4.12, 34.9], [-8.25, 6.15, 33.66], [-1.07, 7.06, 31.95], [-3.16, 9.2, 32.03]], "largest_force_eV_per_A": 0.048}, "run_times": ["structure search with the learned potential PET-MAD and D3 (226 atoms): 376 s on 16 vCPUs (AMD EPYC).", "r²SCAN+rVV10 potentials and edges of a bulk crystal in our DFT code (12 atoms): 13 s on 16 vCPUs (AMD EPYC).", "HSE06 band edges of a bulk crystal in our DFT code (12 atoms): 9 s on 16 vCPUs (AMD EPYC).", "r²SCAN+rVV10 relaxation of a slab in our DFT code, 3 runs (64 to 226 atoms): 263 to 2,353 s each on 16 vCPUs (AMD EPYC, Intel Xeon).", "r²SCAN+rVV10 single point of a slab in our DFT code (226 atoms): 837 s on 60 vCPUs (Intel Xeon).", "r²SCAN+rVV10 single point of a slab in our DFT code, 2 runs (64 to 162 atoms): 145 to 311 s each on 16 vCPUs (AMD EPYC, Intel Xeon)."]}